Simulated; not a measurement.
{"subject": "The ideal tensile strength of the Σ35 (513)[11-2] symmetric tilt boundary of Cu (fcc)", "series": ["Tensile strength of grain boundaries in Cu (fcc): symmetric tilt about [11-2]", "Tensile strength of the Σ35 (513)[11-2] symmetric tilt boundary in fcc crystals"], "method": "Plane-wave PAW DFT in VASP 6.6.1 (our patched build, which its runs name), at 0 K, without vibrations or spin–orbit coupling. A periodic bicrystal is stretched along its boundaries' normal, with its width held at the bulk's and no shear strain, and its atoms are relaxed at each step. The strength is the highest normal stress on that path. r²SCAN, PBEsol and RPBE each have a path of their own, on their own lattice and with their own random shaking. The cell is too small for a crack or a dislocation to start locally, so this is an ideal strength, far above a real one. The cell has 40 sites, is 4.4 Å across at its narrowest, and has two equivalent boundaries about 12 Å apart. Their starting form was proposed by a search on potentials, relaxed by DFT in our DFT code, and scaled to VASP's lattice. Strains count from that clean cell's height. The steps are of 3% strain, until the stress has fallen by a fifth, or for three steps after its highest. A bicrystal goes on past such a fall while it has slid more than it has opened, and for up to six steps after its highest while its stress is rising again. Two more, of 1.5% and 0.75%, then start from the highest point so far, and from any earlier peak that it fell a fifth from. Each step's start is shaken by 0.02 Å, and relaxed without symmetry, by an optimiser of ours, to 0.008 eV/Å, or until its stress is 30% under the highest. So a stress that is marked as not fully relaxed shows only where we stopped, and might have fallen to nothing. No test for saddles follows, and the highest point usually lies slightly past an instability. The perfect crystal is stretched along the same direction, but unshaken and in its smallest cell, so no slip or longer wave can lower its strength. The datasets are Cu, the cutoff is 450 eV, and the Gaussian smearing is 0.15 eV. The bicrystal's mesh is 7×7×1. Stresses are corrected for the basis's own (Pulay) stress, which was found from the bulk's energies, and is +0.9 GPa in r²SCAN. The k-points that are listed for the lattice's runs are counted before the crystal's symmetry reduced them. The paths have no spin.", "known_errors": "In our tests, other shaking and a finer k-mesh changed 15 strengths of six boundaries by a median 2%, but one by over 10% (Cu with Bi), and moved Cu's stresses before the peak by up to 9% of its strength, and Al's by about 5%. Merely rerunning an Ir boundary that rearranges changed its strength by up to 12%. Doubling the cell's narrow side lowered the strength of Mo's Σ5 (310) by 11%, and made the Σ3 (111) of Mo and W give way sooner too, but didn't change that of NiAl's Σ5 (310). A second code, our DFT code, with the unstretched cell's height and shear relaxed, gave seven r²SCAN strengths from 5% lower to 0.5% higher. ", "lab_check": "Ideal strengths of grain boundaries have no lab check, as real ones fail from flaws at far lower stresses.", "doubts": ["Some of these results are doubtful; see the notes after them."], "the_perfect_crystal": {"strain_percent_and_stress_GPa": {"r²SCAN": [[0.0, 0.0], [3.0, 6.1], [6.0, 11.0], [9.0, 14.9], [12.0, 17.7], [15.0, 19.4], [18.0, 20.6], [21.0, 21.6], [24.0, 22.1], [27.0, 22.4], [30.0, 22.4], [30.75, 22.3], [31.5, 22.3], [33.0, 22.2], [36.0, 22.0], [39.0, 21.7]], "PBEsol": [[0.0, 0.0], [3.0, 6.4], [6.0, 11.4], [9.0, 15.3], [12.0, 18.2], [15.0, 20.0], [18.0, 21.3], [21.0, 22.3], [24.0, 23.0], [27.0, 23.2], [30.0, 23.3], [30.75, 23.3], [31.5, 23.3], [33.0, 23.3], [36.0, 23.2], [39.0, 22.9]], "RPBE": [[0.0, 0.0], [3.0, 4.6], [6.0, 8.4], [9.0, 11.3], [12.0, 13.3], [15.0, 14.6], [18.0, 15.6], [21.0, 16.3], [24.0, 16.8], [27.0, 16.9], [30.0, 16.9], [30.75, 16.9], [31.5, 16.9], [33.0, 16.9], [36.0, 16.7], [39.0, 16.5]]}, "strength_GPa": {"r²SCAN": 22.4, "PBEsol": 23.3, "RPBE": 16.9}, "r²SCAN_at_the_highest_stress": {"mean_sideways_stress_GPa": 16.3, "shear_stress_on_the_plane_GPa": 1.5}}, "the_boundary": {"strain_percent_and_stress_GPa": {"r²SCAN": [[0.0, -0.2], [3.0, 5.1], [6.0, 9.4], [9.0, 12.6], [12.0, 14.8], [15.0, 16.3], [18.0, 17.8], [21.0, 18.7], [21.75, 14.2], [22.5, 11.9, "not fully relaxed"], [24.0, 13.1, "not fully relaxed"], [27.0, 12.8, "not fully relaxed"]], "PBEsol": [[0.0, -0.2], [3.0, 5.4], [6.0, 10.0], [9.0, 13.5], [12.0, 16.0], [15.0, 17.5], [18.0, 18.7], [21.0, 19.7], [22.5, 19.8], [23.25, 13.3, "not fully relaxed"], [24.0, 13.7, "not fully relaxed"], [27.0, 13.4, "not fully relaxed"]], "RPBE": [[0.0, -0.4], [3.0, 3.7], [6.0, 7.0], [9.0, 9.6], [12.0, 11.3], [15.0, 12.4], [18.0, 13.5], [19.5, 13.9], [20.25, 14.0], [21.0, 9.6, "not fully relaxed"]]}, "strength_GPa": {"r²SCAN": 18.7, "PBEsol": 19.8, "RPBE": 14.0}, "r²SCAN_at_the_highest_stress": {"mean_sideways_stress_GPa": 12.4, "shear_stress_on_the_plane_GPa": 0.0}, "r²SCAN_structures": {"most_stretched_bond": {"atoms": "Cu–Cu", "length_A": {"at_0_percent": 2.72, "at_the_highest_stress": 4.11}, "its_nearer_atom_from_a_boundary_A": 0.0}, "roomiest_hole": {"at_0_percent": {"radius_to_the_nearest_nucleus_A": 1.8, "that_atom's_first_distance_from_a_boundary_A": 1}, "at_the_highest_stress": {"radius_to_the_nearest_nucleus_A": 2.2, "that_atom's_first_distance_from_a_boundary_A": 1}, "at_27_percent_not_fully_relaxed": {"radius_to_the_nearest_nucleus_A": 3.0, "that_atom's_first_distance_from_a_boundary_A": 1}}, "largest_sideways_slip_between_neighbours_A": {"at_the_highest_stress": 1.1, "at_27_percent_not_fully_relaxed": 2.4}}}, "result": {"strength_GPa": {"r²SCAN": 18.7, "PBEsol": 19.8, "RPBE": 14.0}, "change_from_the_perfect_crystal_percent": {"r²SCAN": -16.5, "PBEsol": -15.2, "RPBE": -17.4}, "agreement": "The methods span 29% of the highest strength. In r²SCAN, PBEsol and RPBE it's weaker than the perfect crystal. In r²SCAN, PBEsol and RPBE a boundary rearranged before its highest stress, so that comparison is less sure."}, "structure": {"about": "The bicrystal at its highest stress, relaxed in r²SCAN, in Cartesian Å. Its boundaries began near 0.5 and 0.0 of its height.", "cell": [[4.388, 0.0, 0.0], [-0.731, 4.327, 0.0], [0.0, 0.0, 29.925]], "atoms": ["Cu 2.15 3.15 0.00", "Cu 0.75 0.97 0.01", "Cu -0.03 3.08 1.43", "Cu 2.13 2.06 2.39", "Cu -0.03 0.86 2.97", "Cu 1.42 4.10 3.77", "Cu 3.63 2.92 4.35", "Cu 1.45 1.82 5.09", "Cu 3.65 0.66 5.76", "Cu 0.73 3.86 6.45", "Cu 2.93 2.72 7.14", "Cu 0.74 1.60 7.81", "Cu 2.95 0.46 8.51", "Cu 0.02 3.66 9.20", "Cu 2.23 2.50 9.87", "Cu 0.04 1.40 10.61", "Cu 2.25 0.22 11.19", "Cu 3.70 3.47 11.99", "Cu 1.54 2.26 12.57", "Cu 3.70 1.25 13.54", "Cu 1.51 1.18 14.97", "Cu 2.91 3.36 14.99", "Cu 3.70 1.25 16.40", "Cu 1.54 2.28 17.35", "Cu 3.69 3.48 17.93", "Cu 2.24 0.23 18.73", "Cu 0.03 1.41 19.31", "Cu 2.22 2.52 20.05", "Cu 0.01 3.67 20.72", "Cu 2.94 0.47 21.42", "Cu 0.74 1.61 22.11", "Cu 2.92 2.73 22.78", "Cu 0.72 3.87 23.47", "Cu 3.65 0.67 24.16", "Cu 1.44 1.83 24.83", "Cu 3.63 2.93 25.58", "Cu 1.42 4.11 26.16", "Cu -0.03 0.86 26.95", "Cu 2.13 2.06 27.53", "Cu -0.03 3.08 28.50"]}, "notes_on_the_results": {"doubts": ["In r²SCAN, PBEsol and RPBE, the boundary left its starting form before its highest stress, as neighbours slid by over 1 Å, so that is a rearranged structure's."]}, "run_times": ["r²SCAN stresses of the perfect crystal, for its lattice, in VASP (1 atoms): 138 s on 16 vCPUs (AMD EPYC).", "PBEsol stresses of the perfect crystal, for its lattice, in VASP (1 atoms): 50 s on 16 vCPUs (AMD EPYC).", "RPBE stresses of the perfect crystal, for its lattice, in VASP (1 atoms): 86 s on 16 vCPUs (AMD EPYC).", "r²SCAN relaxation in VASP, 12 runs (40 atoms): 1,581 to 15,458 s each on 32 vCPUs (AMD EPYC, Intel Xeon).", "PBEsol relaxation in VASP, 12 runs (40 atoms): 826 to 5,336 s each on 32 vCPUs (AMD EPYC, Intel Xeon).", "RPBE relaxation in VASP, 10 runs (40 atoms): 823 to 3,002 s each on 32 vCPUs (AMD EPYC, Intel Xeon).", "r²SCAN relaxation in VASP, 16 runs (1 atoms): 112 to 346 s each on 16 vCPUs (AMD EPYC, Intel Xeon).", "PBEsol relaxation in VASP, 16 runs (1 atoms): 38 to 81 s each on 16 vCPUs (AMD EPYC, Intel Xeon).", "RPBE relaxation in VASP, 16 runs (1 atoms): 43 to 120 s each on 16 vCPUs (AMD EPYC, Intel Xeon)."]}